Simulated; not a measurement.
{"material": "R-3m RbTbS₂(10-14) on C2/c Ta₂O₅(100)", "family": "junctions of semiconductors and insulators", "design": {"substrate": "Ta2O5", "film": "RbTbS2", "fit": 1}, "method": "One abrupt interface between two stoichiometric slabs in vacuum, at 0 K, with the film strained to the substrate. Indices are on the axes of each space group's standard setting. Each crystal was relaxed beforehand in r²SCAN+rVV10 in VASP. The learned potential PET-MAD ranked its faces and endings, and with D3 chose the arrangement, and but for magnetic metals and some other magnets set the film's thinning and inner displacements and each slab's far face, which DFT holds as they are. r²SCAN+rVV10 in our DFT code (PAW, 480 eV, dipole correction) relaxed up to 6 Å on each side of the interface, and the same atoms of each slab alone, for up to three pairs of endings. The values are those of the pair with the highest work of separation less the cost of its two cuts, which is the potential's less what the bare slabs gain in DFT. Band edges are those of the unstrained bulk crystals in HSE06, plus any spin–orbit shift from r²SCAN in VASP, lined up by the atoms' potentials in each slab's middle, and followed to the interface along any field there.", "check_against_measurements": {"summary": "The valence offsets were compared with published measurements on 103 pairs, whatever face was measured, and the conduction offsets on 40, many of them derived from measured gaps. They were 0.91 and 0.93 eV off (root mean square). Half of the valence offsets were within 0.38 eV, but 19 missed by over 1 eV, and the worst by 3.9 eV. Sorted afterwards, those with a face that is said to be made neutral by a partly filled plane, or with a warning of a field, did no better than predicting no change, and those with a gap of over 6 eV were about 1.2 eV off. The work and the dipole are unchecked. About a fifth of the library was added after this comparison: most of its magnets, ordered alloys and semimetals, every crystal of over 24 atoms, and those with Pr, Nd or a noble gas.", "properties": {"valence offset": {"bar": "missed, with a mean error in a change of 0.92 eV, against a bar of 0.35 and 1.76 for predicting no change", "least_change_taken_as_resolved": "0.95 eV"}, "conduction offset": {"bar": "missed, with a mean error in a change of 0.70 eV, against a bar of 0.35 and 1.42 for predicting no change", "least_change_taken_as_resolved": "0.95 eV"}}}, "known_limit": "Where our DFT code holds a lanthanide's 4f shell in the core, it uses pslibrary's PAW files with an added f projector. That projector was set by agreement with VASP, so a repeat in VASP isn't wholly independent. Our DFT code often warns that a k-mesh, which is shifted off Γ, lacks the crystal's symmetry. For 107 bulk crystals with that warning, the HSE06 gaps were within 0.1 eV of VASP's. Its effect on the slabs is untested.", "warnings": ["The 4f electrons of Tb are held in the core, as for a trivalent atom, by pslibrary's PAW files with an added f projector that was set by agreement with VASP.", "This is the B form of Ta₂O₅, which is made under pressure, and not the form of usual films.", "Nothing tests whether the two crystals would react, or whether this interface could be grown. Other faces, endings or oxygen contents can give very different values."], "caution": "Some of these results are doubtful; see the notes after them.", "substrate": {"formula": "Ta2O5", "space_group": "C2/c", "lattice_lengths_A": [12.798, 4.838, 5.511], "face": "(100)", "cells_in_the_ending": 1, "outer_planes_before_relaxing": "O₂, Ta₂ at 0.8 Å, O₂ at 1.2 Å, O₂ at 2.5 Å", "hse06_gap_eV": 4.69, "r2scan_rvv10_gap_without_spin_orbit_coupling_eV": 3.68, "spin_orbit_coupling_included": true, "bare_ionisation_energy_eV": 8.86, "bare_electron_affinity_eV": 4.18}, "film": {"formula": "RbTbS2", "space_group": "R-3m", "lattice_lengths_A": [4.062, 4.062, 22.829], "face": "(10-14)", "cells_in_the_ending": 1, "outer_planes_before_relaxing": "RbTbS, S at 0.4 Å, RbTbS at 3.1 Å", "note": "The lattice lengths are the unstrained crystal's, and the bare levels the strained film's.", "hse06_gap_eV": 3.13, "r2scan_rvv10_gap_without_spin_orbit_coupling_eV": 2.59, "spin_orbit_coupling_included": true, "bare_ionisation_energy_eV": 5.13, "bare_electron_affinity_eV": 2.0}, "fit": "3 cells of RbTbS₂(10-14) on 4 of Ta₂O₅(100), with [12-3-1] along [010], in 106.6 Å² and 252 atoms; the film is strained by −0.3% and −1.8% in the plane and +0.6% along its normal", "values": {"valence_offset_eV": 2.74, "conduction_offset_eV": 1.17, "work_of_separation_J_per_m2": 0.68, "shortest_distance_across_A": 2.37, "interface_dipole_eV": -1.0, "alignment": "staggered (type II), with the lower conduction edge in Ta₂O₅ and the higher valence edge in RbTbS₂"}, "standard_errors": {}, "definitions": {"valence_offset_eV": "The film's valence edge less the substrate's.", "conduction_offset_eV": "The film's conduction edge less the substrate's.", "work_of_separation_J_per_m2": "The energy to part the interface into two relaxed slabs, with the film still strained.", "shortest_distance_across_A": "The shortest distance between an atom of the substrate and one of the film.", "interface_dipole_eV": "How far joining raises the film's levels against the substrate's, from where a common vacuum level puts them."}, "search": ["the learned potential PET-MAD, with D3's dispersion, relaxed 32 placings, and has a work of separation of 0.73 J/m² for this one", "Ta₂O₅ ends, before relaxing and in one cell of its face, in O₂, Ta₂ at 0.8 Å, O₂ at 1.2 Å, O₂ at 2.5 Å", "RbTbS₂ ends, before relaxing and in one cell of its face, in RbTbS, S at 0.4 Å, RbTbS at 3.1 Å", "the potential has no spin, and was given Y in place of Tb"], "other_endings": [], "bonding": "shortest distance across 2.37 Å (Tb–O, the film's atom first); contacts within 1.17 times their covalent radii and 0.7 Å of both atoms' shortest: Tb–O 3.8 per nm² at 2.37–2.78 Å, S–Ta 1.9 per nm² at 2.51–2.58 Å, Rb–O 4.7 per nm² at 2.79–3.30 Å, Rb–Ta 0.9 per nm² at 3.45 Å", "structure": {"cell_A": [[-9.676, 0.0, 0.0], [-4.838, -11.022, 0.0], [0.0, 0.0, 51.84]], "symbols": "O O Ta Ta O O O O O O Ta Ta O O O O Ta Ta O O O O O O Ta Ta O O O O Ta Ta O O O O O O Ta Ta O O O O Ta Ta O O O O O O Ta Ta O O O O Ta Ta O O O O O O Ta Ta O O O O Ta Ta O O O O O O Ta Ta O O O O Ta Ta O O O O O O Ta Ta O O O O Ta Ta O O O O O O Ta Ta O O O O Ta Ta O O O O O O Ta Ta O O O O Ta Ta O O O O O O Ta Ta O O O O Ta Ta O O O O O O Ta Ta O O O O Ta Ta O O O O O O Ta Ta O O S Rb Tb S S Rb Tb S S Rb Tb S S Rb Tb S S Rb Tb S S Rb Tb S S Rb Tb S S Rb Tb S S Rb Tb S S Rb Tb S S Rb Tb S S Rb Tb S S Rb Tb S S Rb Tb S S Rb Tb S S Rb Tb S S Rb Tb S S Rb Tb S S Rb Tb S S Rb Tb S S Rb Tb S", "substrate_atoms": 168, "positions_from_the_learned_potential_A": [[-9.54, -0.37, 6.74], [-4.99, -3.12, 6.74], [-8.6, -1.86, 7.55], [-5.92, -4.62, 7.54], [-7.41, -3.39, 7.55], [-7.12, -0.63, 7.55], [-5.33, -4.52, 9.34], [-9.18, -1.77, 9.34], [-6.98, -2.65, 10.68], [-7.54, -5.4, 10.68], [-6.03, -4.17, 11.07], [-8.48, -1.42, 11.07], [-5.19, -0.46, 11.89], [-9.33, -3.22, 11.89], [-6.91, -4.29, 12.99], [-7.6, -1.53, 12.99], [-6.07, -0.57, 13.81], [-8.44, -3.32, 13.81], [-5.11, -2.1, 14.19], [-9.4, -4.85, 14.19], [-7.72, -2.96, 15.54], [-6.8, -0.21, 15.54], [-9.4, -1.07, 16.88], [-5.11, -3.83, 16.88], [-8.44, -2.6, 17.27], [-6.07, -5.36, 17.27], [-7.6, -4.39, 18.09], [-6.91, -1.64, 18.09], [-9.32, -2.69, 19.24], [-5.19, -5.45, 19.19], [-8.47, -4.53, 19.95], [-6.06, -1.8, 19.94], [-7.53, -0.55, 20.42], [-6.97, -3.31, 20.43], [-5.23, -1.4, 21.64], [-9.29, -4.14, 21.66], [-7.25, -5.2, 23.49], [-7.51, -2.36, 23.24], [-5.9, -1.25, 23.35], [-8.59, -3.91, 23.36], [-5.15, -2.8, 24.24], [-14.12, -10.92, 24.57], [-4.7, -0.37, 6.74], [-9.82, -3.12, 6.74], [-3.76, -1.86, 7.55], [-10.76, -4.62, 7.54], [-2.57, -3.39, 7.55], [-2.28, -0.63, 7.55], [-10.17, -4.52, 9.34], [-4.35, -1.77, 9.34], [-2.14, -2.65, 10.68], [-2.7, -5.4, 10.68], [-10.87, -4.17, 11.07], [-3.64, -1.42, 11.07], [-0.35, -0.46, 11.89], [-4.49, -3.22, 11.89], [-2.07, -4.29, 12.99], [-2.77, -1.53, 12.99], [-1.23, -0.57, 13.81], [-3.61, -3.32, 13.81], [-9.95, -2.1, 14.19], [-4.56, -4.85, 14.19], [-2.88, -2.96, 15.54], [-1.96, -0.21, 15.54], [-4.56, -1.07, 16.88], [-9.95, -3.83, 16.88], [-3.61, -2.6, 17.27], [-10.91, -5.36, 17.27], [-2.77, -4.39, 18.09], [-2.07, -1.64, 18.09], [-4.5, -2.73, 19.21], [-10.01, -5.48, 19.19], [-3.66, -4.49, 20.09], [-1.15, -1.73, 20.16], [-2.69, -0.52, 20.42], [-2.15, -3.26, 20.41], [-0.64, -1.42, 21.98], [-4.26, -4.15, 21.85], [-2.38, -5.42, 23.33], [-2.6, -2.52, 23.66], [-1.26, -1.27, 23.88], [-3.8, -4.16, 23.77], [-9.78, -2.86, 24.49], [-4.62, -0.11, 24.24], [-9.54, -5.88, 6.74], [-4.99, -8.63, 6.74], [-8.6, -7.38, 7.55], [-5.92, -10.13, 7.54], [-7.41, -8.9, 7.55], [-7.12, -6.15, 7.55], [-5.33, -10.04, 9.34], [-9.18, -7.28, 9.34], [-6.98, -8.16, 10.68], [-7.54, -10.91, 10.68], [-6.03, -9.68, 11.07], [-8.48, -6.93, 11.07], [-5.19, -5.98, 11.89], [-9.33, -8.73, 11.89], [-6.91, -9.8, 12.99], [-7.6, -7.05, 12.99], [-6.07, -6.08, 13.81], [-8.44, -8.83, 13.81], [-5.11, -7.61, 14.19], [-9.4, -10.36, 14.19], [-7.72, -8.47, 15.54], [-6.8, -5.72, 15.54], [-9.4, -6.58, 16.88], [-5.11, -9.34, 16.88], [-8.44, -8.11, 17.27], [-6.07, -10.87, 17.27], [-7.6, -9.9, 18.09], [-6.91, -7.15, 18.09], [-9.31, -8.21, 19.2], [-5.18, -10.98, 19.26], [-8.47, -10.05, 19.93], [-6.05, -7.29, 19.9], [-7.56, -6.05, 20.42], [-6.97, -8.8, 20.41], [-5.24, -6.79, 21.56], [-9.29, -9.71, 21.65], [-7.02, -10.63, 23.6], [-7.54, -7.96, 23.15], [-6.05, -6.8, 23.22], [-8.62, -9.56, 23.36], [-5.12, -8.27, 23.91], [-9.65, -5.42, 24.33], [-4.7, -5.88, 6.74], [-9.82, -8.63, 6.74], [-3.76, -7.38, 7.55], [-10.76, -10.13, 7.54], [-12.24, -8.9, 7.55], [-11.96, -6.15, 7.55], [-10.17, -10.04, 9.34], [-4.35, -7.28, 9.34], [-11.81, -8.16, 10.68], [-12.37, -10.91, 10.68], [-10.87, -9.68, 11.07], [-3.64, -6.93, 11.07], [-10.02, -5.98, 11.89], [-4.49, -8.73, 11.89], [-11.75, -9.8, 12.99], [-12.44, -7.05, 12.99], [-10.91, -6.08, 13.81], [-13.28, -8.83, 13.81], [-9.95, -7.61, 14.19], [-4.56, -10.36, 14.19], [-12.55, -8.47, 15.54], [-11.63, -5.72, 15.54], [-4.56, -6.58, 16.88], [-9.95, -9.34, 16.88], [-3.61, -8.11, 17.27], [-10.91, -10.87, 17.27], [-12.44, -9.9, 18.09], [-11.75, -7.15, 18.09], [-4.49, -8.25, 19.19], [-10.02, -10.99, 19.18], [-13.3, -10.04, 20.03], [-10.88, -7.26, 20.0], [-2.67, -6.02, 20.4], [-11.79, -8.8, 20.36], [-10.27, -7.0, 21.83], [-13.84, -9.61, 21.81], [-11.81, -10.65, 23.3], [-12.21, -7.96, 24.36], [-10.74, -6.76, 23.62], [-13.32, -9.49, 23.63], [-9.71, -8.37, 24.33], [-4.92, -5.62, 24.25], [-7.77, -7.11, 45.05], [-4.56, -6.38, 45.1], [-10.15, -8.24, 44.6], [-11.08, -5.63, 44.61], [-10.22, -8.21, 41.96], [-5.45, -3.79, 41.86], [-11.16, -5.59, 41.85], [-2.35, -3.01, 41.63], [-11.09, -5.62, 39.06], [-9.57, -8.54, 38.84], [-3.93, -6.7, 38.83], [-4.83, -4.11, 38.61], [-3.89, -6.7, 36.05], [-10.43, -5.95, 35.82], [-4.79, -4.11, 35.82], [-7.3, -5.19, 35.59], [-4.75, -4.11, 33.04], [-3.23, -7.02, 32.81], [-8.87, -8.86, 32.81], [-9.77, -6.27, 32.58], [-8.83, -8.9, 30.07], [-4.06, -4.43, 29.62], [-9.74, -6.27, 29.77], [-10.59, -3.68, 29.47], [-9.73, -6.39, 27.14], [-8.21, -9.19, 26.77], [-12.29, -7.46, 26.82], [-3.18, -4.62, 26.3], [-6.15, -3.43, 45.05], [-2.95, -2.7, 45.1], [-8.54, -4.57, 44.6], [-9.47, -1.95, 44.61], [-8.61, -4.53, 41.96], [-3.84, -0.12, 41.86], [-9.55, -1.92, 41.85], [-5.58, -10.36, 41.63], [-9.48, -1.95, 39.06], [-7.96, -4.87, 38.84], [-2.32, -3.03, 38.83], [-3.22, -0.43, 38.61], [-2.28, -3.03, 36.05], [-8.82, -2.27, 35.82], [-3.18, -0.43, 35.82], [-5.69, -1.51, 35.59], [-3.14, -0.43, 33.04], [-1.62, -3.35, 32.81], [-7.26, -5.18, 32.81], [-8.16, -2.59, 32.58], [-7.19, -5.22, 30.07], [-2.46, -0.78, 29.7], [-8.1, -2.63, 29.77], [-9.02, -0.05, 29.66], [-7.93, -2.57, 27.09], [-6.5, -5.44, 26.63], [-10.32, -3.78, 26.56], [-1.72, -1.17, 26.41], [-9.38, -10.78, 45.05], [-6.17, -10.05, 45.1], [-6.92, -0.9, 44.6], [-12.7, -9.3, 44.61], [-7.0, -0.86, 41.96], [-7.06, -7.46, 41.86], [-12.77, -9.27, 41.85], [-3.97, -6.68, 41.63], [-12.71, -9.3, 39.06], [-6.35, -1.19, 38.84], [-5.54, -10.38, 38.83], [-6.44, -7.78, 38.61], [-5.5, -10.38, 36.05], [-12.04, -9.62, 35.82], [-6.4, -7.78, 35.82], [-8.91, -8.86, 35.59], [-6.36, -7.78, 33.04], [-4.84, -10.7, 32.81], [-5.65, -1.51, 32.81], [-11.38, -9.94, 32.58], [-5.58, -1.53, 30.08], [-5.69, -8.13, 29.92], [-11.36, -9.95, 29.8], [-12.24, -7.34, 29.62], [-11.36, -9.97, 27.1], [-4.84, -1.73, 26.78], [-8.99, -0.0, 26.88], [-5.03, -8.46, 26.93]], "relaxed_positions_A": [[-9.54, -0.37, 6.74], [-4.99, -3.12, 6.74], [-8.6, -1.86, 7.55], [-5.92, -4.62, 7.54], [-7.41, -3.39, 7.55], [-7.12, -0.63, 7.55], [-5.33, -4.52, 9.34], [-9.18, -1.77, 9.34], [-6.98, -2.65, 10.68], [-7.54, -5.4, 10.68], [-6.03, -4.17, 11.07], [-8.48, -1.42, 11.07], [-5.19, -0.46, 11.89], [-9.33, -3.22, 11.89], [-6.91, -4.29, 12.99], [-7.6, -1.53, 12.99], [-6.07, -0.57, 13.81], [-8.44, -3.32, 13.81], [-5.11, -2.1, 14.19], [-9.4, -4.85, 14.19], [-7.72, -2.96, 15.54], [-6.8, -0.21, 15.54], [-9.4, -1.07, 16.88], [-5.11, -3.83, 16.88], [-8.44, -2.6, 17.27], [-6.07, -5.36, 17.27], [-7.6, -4.39, 18.09], [-6.91, -1.64, 18.09], [-9.32, -2.68, 19.23], [-5.19, -5.44, 19.18], [-8.48, -4.51, 19.96], [-6.05, -1.77, 19.96], [-7.52, -0.53, 20.41], [-6.96, -3.3, 20.42], [-5.22, -1.4, 21.65], [-9.29, -4.12, 21.66], [-7.27, -5.21, 23.46], [-7.5, -2.36, 23.22], [-5.91, -1.24, 23.36], [-8.59, -3.9, 23.38], [-5.14, -2.8, 24.25], [-14.14, -10.96, 24.55], [-4.7, -0.37, 6.74], [-9.82, -3.12, 6.74], [-3.76, -1.86, 7.55], [-10.76, -4.62, 7.54], [-2.57, -3.39, 7.55], [-2.28, -0.63, 7.55], [-10.17, -4.52, 9.34], [-4.35, -1.77, 9.34], [-2.14, -2.65, 10.68], [-2.7, -5.4, 10.68], [-10.87, -4.17, 11.07], [-3.64, -1.42, 11.07], [-0.35, -0.46, 11.89], [-4.49, -3.22, 11.89], [-2.07, -4.29, 12.99], [-2.77, -1.53, 12.99], [-1.23, -0.57, 13.81], [-3.61, -3.32, 13.81], [-9.95, -2.1, 14.19], [-4.56, -4.85, 14.19], [-2.88, -2.96, 15.54], [-1.96, -0.21, 15.54], [-4.56, -1.07, 16.88], [-9.95, -3.83, 16.88], [-3.61, -2.6, 17.27], [-10.91, -5.36, 17.27], [-2.77, -4.39, 18.09], [-2.07, -1.64, 18.09], [-4.5, -2.72, 19.2], [-10.01, -5.47, 19.19], [-3.67, -4.46, 20.11], [-1.14, -1.71, 20.18], [-2.69, -0.5, 20.41], [-2.16, -3.24, 20.42], [-0.63, -1.4, 21.96], [-4.28, -4.15, 21.85], [-2.4, -5.42, 23.3], [-2.6, -2.52, 23.64], [-1.27, -1.25, 23.92], [-3.79, -4.15, 23.81], [-9.78, -2.82, 24.47], [-4.62, -0.1, 24.23], [-9.54, -5.88, 6.74], [-4.99, -8.63, 6.74], [-8.6, -7.38, 7.55], [-5.92, -10.13, 7.54], [-7.41, -8.9, 7.55], [-7.12, -6.15, 7.55], [-5.33, -10.04, 9.34], [-9.18, -7.28, 9.34], [-6.98, -8.16, 10.68], [-7.54, -10.91, 10.68], [-6.03, -9.68, 11.07], [-8.48, -6.93, 11.07], [-5.19, -5.98, 11.89], [-9.33, -8.73, 11.89], [-6.91, -9.8, 12.99], [-7.6, -7.05, 12.99], [-6.07, -6.08, 13.81], [-8.44, -8.83, 13.81], [-5.11, -7.61, 14.19], [-9.4, -10.36, 14.19], [-7.72, -8.47, 15.54], [-6.8, -5.72, 15.54], [-9.4, -6.58, 16.88], [-5.11, -9.34, 16.88], [-8.44, -8.11, 17.27], [-6.07, -10.87, 17.27], [-7.6, -9.9, 18.09], [-6.91, -7.15, 18.09], [-9.31, -8.2, 19.19], [-5.18, -10.97, 19.25], [-8.48, -10.02, 19.95], [-6.04, -7.27, 19.91], [-7.56, -6.04, 20.42], [-6.97, -8.79, 20.4], [-5.22, -6.79, 21.56], [-9.3, -9.69, 21.64], [-7.02, -10.62, 23.6], [-7.54, -7.96, 23.11], [-6.04, -6.8, 23.22], [-8.63, -9.54, 23.37], [-5.13, -8.28, 23.89], [-9.67, -5.38, 24.34], [-4.7, -5.88, 6.74], [-9.82, -8.63, 6.74], [-3.76, -7.38, 7.55], [-10.76, -10.13, 7.54], [-12.24, -8.9, 7.55], [-11.96, -6.15, 7.55], [-10.17, -10.04, 9.34], [-4.35, -7.28, 9.34], [-11.81, -8.16, 10.68], [-12.37, -10.91, 10.68], [-10.87, -9.68, 11.07], [-3.64, -6.93, 11.07], [-10.02, -5.98, 11.89], [-4.49, -8.73, 11.89], [-11.75, -9.8, 12.99], [-12.44, -7.05, 12.99], [-10.91, -6.08, 13.81], [-13.28, -8.83, 13.81], [-9.95, -7.61, 14.19], [-4.56, -10.36, 14.19], [-12.55, -8.47, 15.54], [-11.63, -5.72, 15.54], [-4.56, -6.58, 16.88], [-9.95, -9.34, 16.88], [-3.61, -8.11, 17.27], [-10.91, -10.87, 17.27], [-12.44, -9.9, 18.09], [-11.75, -7.15, 18.09], [-4.49, -8.24, 19.18], [-10.02, -10.98, 19.17], [-13.31, -10.01, 20.05], [-10.88, -7.23, 20.03], [-2.67, -6.01, 20.4], [-11.8, -8.78, 20.35], [-10.27, -7.0, 21.85], [-13.84, -9.62, 21.82], [-11.82, -10.65, 23.29], [-12.22, -7.95, 24.34], [-10.76, -6.75, 23.65], [-13.33, -9.5, 23.67], [-9.71, -8.35, 24.33], [-4.94, -5.62, 24.24], [-7.77, -7.14, 45.04], [-4.57, -6.41, 45.1], [-10.15, -8.28, 44.6], [-11.09, -5.66, 44.6], [-10.23, -8.24, 41.96], [-5.45, -3.82, 41.85], [-11.16, -5.62, 41.84], [-2.36, -3.04, 41.62], [-11.1, -5.66, 39.06], [-9.58, -8.57, 38.83], [-3.93, -6.73, 38.83], [-4.83, -4.14, 38.6], [-3.89, -6.73, 36.05], [-10.44, -5.98, 35.82], [-4.79, -4.14, 35.82], [-7.3, -5.22, 35.59], [-4.75, -4.14, 33.03], [-3.23, -7.05, 32.8], [-8.87, -8.89, 32.8], [-9.77, -6.3, 32.58], [-8.84, -8.92, 30.02], [-4.08, -4.44, 29.69], [-9.74, -6.3, 29.79], [-10.6, -3.7, 29.4], [-9.74, -6.44, 27.1], [-8.24, -9.23, 26.78], [-12.3, -7.48, 26.86], [-3.2, -4.62, 26.27], [-6.16, -3.46, 45.04], [-2.95, -2.74, 45.1], [-8.54, -4.6, 44.6], [-9.47, -1.99, 44.6], [-8.61, -4.56, 41.96], [-3.84, -0.15, 41.85], [-9.55, -1.95, 41.84], [-5.58, -10.39, 41.62], [-9.48, -1.98, 39.06], [-7.96, -4.9, 38.83], [-2.32, -3.06, 38.83], [-3.22, -0.47, 38.6], [-2.28, -3.06, 36.05], [-8.82, -2.3, 35.82], [-3.18, -0.46, 35.82], [-5.69, -1.54, 35.59], [-3.14, -0.46, 33.03], [-1.62, -3.38, 32.8], [-7.26, -5.22, 32.8], [-8.16, -2.62, 32.58], [-7.2, -5.25, 30.02], [-2.47, -0.81, 29.75], [-8.1, -2.66, 29.79], [-9.04, -0.08, 29.64], [-7.93, -2.6, 27.03], [-6.51, -5.49, 26.66], [-10.31, -3.83, 26.56], [-1.76, -1.19, 26.38], [-9.38, -10.81, 45.04], [-6.18, -10.08, 45.1], [-6.93, -0.93, 44.6], [-12.7, -9.33, 44.6], [-7.0, -0.89, 41.96], [-7.06, -7.49, 41.85], [-12.78, -9.3, 41.84], [-3.97, -6.71, 41.62], [-12.71, -9.33, 39.06], [-6.35, -1.22, 38.83], [-5.54, -10.41, 38.83], [-6.44, -7.81, 38.6], [-5.5, -10.41, 36.05], [-12.05, -9.65, 35.82], [-6.4, -7.81, 35.82], [-8.91, -8.89, 35.59], [-6.36, -7.81, 33.03], [-4.84, -10.73, 32.8], [-5.65, -1.54, 32.8], [-11.39, -9.97, 32.58], [-5.59, -1.55, 30.03], [-5.71, -8.16, 29.92], [-11.36, -9.98, 29.82], [-12.27, -7.36, 29.59], [-11.38, -10.0, 27.03], [-4.86, -1.75, 26.81], [-9.01, -0.02, 26.92], [-5.06, -8.49, 26.87]], "largest_force_eV_per_A": 0.023}, "notes_on_the_results": {"warnings": ["The joined cell has rearranged, moving an atom of O in Ta₂O₅ by 1.3 Å, and another search could end elsewhere."]}, "run_times": ["structure search with the learned potential PET-MAD and D3 (252 atoms): 704 s on 16 vCPUs (AMD EPYC).", "r²SCAN+rVV10 potentials and edges of a bulk crystal in our DFT code, 2 runs (4 to 14 atoms): 5 to 9 s each on 16 vCPUs (AMD EPYC, Intel Xeon).", "HSE06 band edges of a bulk crystal in our DFT code (14 atoms): 10 s on 16 vCPUs (AMD EPYC).", "HSE06 band edges of a bulk crystal in our DFT code (4 atoms): 20 s on 16 vCPUs (AMD EPYC).", "r²SCAN+rVV10 relaxation of a slab in our DFT code, 3 runs (84 to 252 atoms): 57 to 937 s each on 16 vCPUs (AMD EPYC, Intel Xeon).", "r²SCAN+rVV10 single point of a slab in our DFT code (252 atoms): 229 s on 60 vCPUs (AMD EPYC).", "r²SCAN+rVV10 single point of a slab in our DFT code, 2 runs (84 to 168 atoms): 77 to 137 s each on 16 vCPUs (AMD EPYC, Intel Xeon)."]}